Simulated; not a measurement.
{"formula": "Fr2CaSnCl6", "space_group": "Fm-3m", "property": "effective masses", "method": {"name": "r²SCAN+rVV10 without spin–orbit coupling or phonons, as the bare bands' conductivity masses, averaged over each edge's carriers at 300 K", "program": "The DFT code and BoltzTraP2 26.3.1", "known_error": "In our tests against HSE06 with spin–orbit coupling, r²SCAN's mean masses were 8% off for the electrons of 12 semiconductors and 13% off for the holes of nine, which were mostly too light."}, "notes": ["The distance to the next band is the least at one k-point, among the states within 0.1 eV of the edge.", "Spin–orbit coupling on its heavy atoms can change the masses markedly.", "The remaining notes are on the crystal's structure and ground state.", "Nearly all the compounds of Fr from which the hull is built are copies of like elements' compounds, so a missing competing phase is likelier than usual.", "The gap of a halide in r²SCAN+rVV10 is typically 25 to 35% too narrow, by our tests.", "With spin–orbit coupling a gap in r²SCAN+rVV10 is usually too narrow, so it needn't be nearer the real one than the gap without."], "structure": {"cell": {"a": 10.956}, "sites": [["Fr", "8c", 0.25, 0.25, 0.25], ["Ca", "4a", 0, 0, 0], ["Sn", "4b", 0.5, 0.5, 0.5], ["Cl", "24e", 0.2455, 0, 0]], "relaxed_in": "r²SCAN+rVV10", "starting_structure": "a guess, made by putting other elements into another crystal's structure, with its cell estimated from like compounds, by learned potentials and a fit to DFT's volumes"}, "values": {"electron_mass_mₑ": 0.75, "electron_density_of_states_mass_mₑ": 1.9, "effective_density_of_conduction_states_at_300_K_per_cm3": 6.5e+19, "conduction_bottom_at": "L", "distance_to_the_next_conduction_band_eV": 0.3, "hole_mass_mₑ": 1.4, "hole_density_of_states_mass_mₑ": 3.5, "effective_density_of_valence_states_at_300_K_per_cm3": 1.7e+20, "valence_top_at": "L", "distance_to_the_next_valence_band_eV": 1.59}, "ground_state": {"method": "r²SCAN+rVV10", "program": "dft", "energy_above_hull_meV_per_atom": 21, "magnetic_order": "none"}, "run_times": {"this_property": ["r²SCAN+rVV10 single point with band energies (10 atoms, 3×3×3 k-mesh, bands at 16 k-points): 15 s on 4 vCPUs (Intel Xeon).", "r²SCAN+rVV10 single point with band energies, 4 runs (10 atoms, 3×3×3 k-mesh): from 11 s (bands at 82 k-points) to 29 s (bands at 320 k-points) on 16 vCPUs (Intel Xeon), summing to 83 s.", "BoltzTraP2, band interpolation and Boltzmann transport (10 atoms, 4 bands, 237 irreducible k-points): 3 s on 4 vCPUs (AMD EPYC).", "Together these used 23 vCPU-minutes."]}}